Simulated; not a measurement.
{"property": "wetting of a surface by a metal: the energies of its first pseudomorphic layers", "metal": "Os", "substrate": "Pd(100)", "series": ["Whole layers on Pd(100), by the metal", "Whole layers of Os, by the substrate"], "slab": "The slab was cut from the bulk crystal, and its lowest 2 atoms are held. Its cell has 9 atoms.", "method": "Plane-wave PAW DFT, with a dipole correction, a 17×17 k-mesh and 0.15 eV of Gaussian smearing, from which the energies are extrapolated to none. r²SCAN+rVV10 (cutoff 570 eV) chose the structures. PBEsol (420 eV), rev-vdW-DF2 (420 eV) and RPBE (420 eV) relaxed those again wherever they give a value, with no wider search. Each of these has its own lattice constant. In the DFT code each final energy had a search for lower electronic states with collinear spins, which doesn't try every magnetic order. There is no spin–orbit, zero-point or thermal term, and no vibrations were calculated. The free atom is in each method's lowest state, which needn't be the real atom's.", "search": "Each layer has one atom in the face's smallest cell. It was relaxed from each deep hollow of the best stack so far. Each method then relaxed the best again from a shifted start with no symmetry, while the other places may be saddles. The buried layer began as the first, with its atom and the substrate's top one swapped. The face's smallest cell allows nothing with a longer period, such as a slightly denser or looser layer, a dislocation, a ripple, or an alloy or antiferromagnetic order within a layer, any of which could lie lower. The clean face is unreconstructed too, which favours wetting where the real one reconstructs.", "definitions": "A layer's energy is the best stack's with it less the best without it, for each atom, over the unstrained bulk metal. If the first is negative, a whole layer is lower than large islands on this bare surface, so the metal wets it in equilibrium. If it's positive, this pseudomorphic layer alone doesn't wet.", "known_errors": "This method missed our own mark against measurements. In r²SCAN+rVV10 the first layer's sign gave the observed growth in 29 of 35 pairs, and wrongly said 'wets' in 1 and 'does not wet' in 5, while guessing that metals alone are wetted gets 29. Most of the latter misses are cobalt's. Real growth needn't be in equilibrium, and no nitride or carbide was among those pairs. On twelve of their own faces, metals' layers, which should be zero, were within 0.04 eV of it (about 1% of their cohesive energies). The smallest cell can hold a layer that isn't stable. Growing a stack layer by layer can miss a lower one. ", "doubts": ["Some of these results are doubtful; see the notes after them."], "layers'_energies_over_the_bulk_metal_eV": {"layer 1": {"r²SCAN+rVV10": 1.63, "PBEsol": 1.49, "rev-vdW-DF2": 1.49, "RPBE": 1.62}, "layer 2": {"r²SCAN+rVV10": -0.24, "PBEsol": -0.26, "rev-vdW-DF2": -0.26, "RPBE": -0.32}, "layer 3": {"r²SCAN+rVV10": 0.46, "PBEsol": 0.4, "rev-vdW-DF2": 0.42, "RPBE": 0.5}}, "agreement_on_the_sign": {"layer 1": "all 4 methods agree", "layer 2": "all 4 methods agree", "layer 3": "all 4 methods agree"}, "first_layer's_change_of_the_surface_energy_J_per_m2": {"r²SCAN+rVV10": 3.45, "PBEsol": 3.18, "rev-vdW-DF2": 3.11, "RPBE": 3.28}, "first_layer's_binding_against_free_atoms_eV": {"r²SCAN+rVV10": 6.93, "PBEsol": 7.97, "rev-vdW-DF2": 7.22, "RPBE": 5.97}, "first_layer_buried_under_the_substrate's_top_layer_over_lying_on_it_eV": {"r²SCAN+rVV10": -0.99, "PBEsol": -1.04, "rev-vdW-DF2": -1.0, "RPBE": -1.05}, "free_atom's_unpaired_electrons": {"r²SCAN+rVV10": 4.0, "PBEsol": 4.0, "rev-vdW-DF2": 4.0, "RPBE": 4.0}, "bulk_metal_cohesive_energy_eV": {"r²SCAN+rVV10": 8.56, "PBEsol": 9.46, "rev-vdW-DF2": 8.71, "RPBE": 7.59}, "in_r²SCAN+rVV10": {"surface_cell_ang": [[2.751, 0.0], [0.0, 2.751]], "bulk_metal": "hcp, with a = 2.731 Å and c = 4.309 Å", "principal_strains_of_the_layers_percent": {"against fcc (100) at the same volume per atom": [1.9, 1.9]}, "clean_slab": {"work_function_eV": 5.13}, "with 1 layer": {"neighbours_beneath_from_the_first_layer_up": ["4 Pd at 2.65 Å, and straight above Pd at a depth of 3.80 Å"], "bader_charges_from_the_first_layer_up_e": [0.08], "Hirshfeld_moments_from_the_first_layer_up_muB": [0.64], "top_layer's_d_band_centre_within_-10_to_8_eV_of_the_Fermi_level_eV": -1.48, "work_function_eV": 5.68, "atoms_ang": ["Pd 0.000 0.000 2.000", "Pd 1.376 1.376 3.945", "Pd 0.000 0.000 5.886", "Pd 1.376 1.376 7.840", "Pd 0.000 0.000 9.793", "Pd 1.376 1.376 11.738", "Pd 0.000 0.000 13.685", "Pd 1.376 1.376 15.653", "Pd 0.000 0.000 17.662", "Os 1.376 1.376 19.457"]}, "with 2 layers": {"neighbours_beneath_from_the_first_layer_up": ["4 Pd at 2.78 Å, and straight above Pd at a depth of 3.95 Å", "4 Os at 2.54 Å, and straight above Pd at a depth of 3.62 Å"], "bader_charges_from_the_first_layer_up_e": [0.17, -0.04], "Hirshfeld_moments_from_the_first_layer_up_muB": [-0.02, -0.03], "top_layer's_d_band_centre_within_-10_to_8_eV_of_the_Fermi_level_eV": -1.68, "work_function_eV": 5.31, "atoms_ang": ["Pd 0.000 0.000 2.000", "Pd 1.376 1.376 3.945", "Pd 0.000 0.000 5.886", "Pd 1.376 1.376 7.839", "Pd 0.000 0.000 9.793", "Pd 1.376 1.376 11.739", "Pd 0.000 0.000 13.684", "Pd 1.376 1.376 15.644", "Pd 0.000 0.000 17.617", "Os 1.376 1.376 19.596", "Os 2.751 2.751 21.236"]}, "with 3 layers": {"neighbours_beneath_from_the_first_layer_up": ["4 Pd at 2.71 Å, and straight above Pd at a depth of 3.87 Å", "4 Os at 2.72 Å, and straight above Pd at a depth of 3.78 Å", "4 Os at 2.63 Å, and straight above Os at a depth of 3.66 Å"], "bader_charges_from_the_first_layer_up_e": [0.07, 0.11, -0.07], "Hirshfeld_moments_from_the_first_layer_up_muB": [0.02, 0.02, 0.22], "top_layer's_d_band_centre_within_-10_to_8_eV_of_the_Fermi_level_eV": -1.49, "work_function_eV": 5.4, "atoms_ang": ["Pd 0.000 0.000 2.000", "Pd 1.376 1.376 3.945", "Pd 0.000 0.000 5.886", "Pd 1.376 1.376 7.840", "Pd 0.001 0.001 9.793", "Pd 1.377 1.377 11.741", "Pd 0.002 0.002 13.686", "Pd 1.378 1.378 15.648", "Pd 0.003 0.003 17.639", "Os 1.378 1.378 19.523", "Os 2.754 2.754 21.423", "Os 4.129 4.129 23.186"]}, "with the buried layer": {"top_atoms_ang": ["Pd 0.000 0.000 13.706", "Pd 1.376 1.376 15.682", "Os 0.000 0.000 17.532", "Pd 1.376 1.376 19.345"]}}, "notes_on_the_results": {"doubts": ["The program questioned the state or energy of the stack of 2 in RPBE (unconfirmed_state), the stack of 3 in RPBE (unconfirmed_state) and the clean slab in RPBE (unconfirmed_state).", "The clean slab is magnetic in r²SCAN+rVV10 and RPBE, which may be an artefact, and the energies there include whatever of that magnetism the metal quenches."]}, "run_times": ["r²SCAN+rVV10 relaxation of a bulk metal in the DFT code, 2 runs (1 to 2 atoms): 9 to 18 s each on 8 vCPUs (AMD EPYC).", "r²SCAN+rVV10 relaxation of a clean slab (9 atoms): 262 s on 16 vCPUs (AMD EPYC).", "r²SCAN+rVV10 relaxation of whole layers, with the search for lower states, in the DFT code, 4 runs (10 to 12 atoms): 394 to 980 s each on 8 vCPUs (AMD EPYC).", "r²SCAN+rVV10 relaxation of whole layers from a shifted start, with no symmetry, in the DFT code, 8 runs (10 to 12 atoms): 182 to 536 s each on 8 vCPUs (AMD EPYC).", "PBEsol relaxation of a bulk metal in the DFT code, 2 runs (1 to 2 atoms): 7 to 9 s each on 8 vCPUs (AMD EPYC).", "PBEsol relaxation of a clean slab (9 atoms): 21 s on 16 vCPUs (AMD EPYC).", "PBEsol relaxation of whole layers, with the search for lower states, in the DFT code, 4 runs (10 to 12 atoms): 133 to 200 s each on 8 vCPUs (AMD EPYC).", "PBEsol relaxation of whole layers from a shifted start, with no symmetry, in the DFT code, 4 runs (10 to 12 atoms): 67 to 86 s each on 8 vCPUs (AMD EPYC).", "rev-vdW-DF2 relaxation of a bulk metal in the DFT code, 2 runs (1 to 2 atoms): 9 to 17 s each on 8 vCPUs (AMD EPYC).", "rev-vdW-DF2 relaxation of a clean slab (9 atoms): 27 s on 16 vCPUs (AMD EPYC).", "rev-vdW-DF2 relaxation of whole layers, with the search for lower states, in the DFT code, 4 runs (10 to 12 atoms): 191 to 229 s each on 8 vCPUs (AMD EPYC).", "rev-vdW-DF2 relaxation of whole layers from a shifted start, with no symmetry, in the DFT code, 4 runs (10 to 12 atoms): 63 to 82 s each on 8 vCPUs (AMD EPYC).", "RPBE relaxation of a bulk metal in the DFT code, 2 runs (1 to 2 atoms): 9 to 12 s each on 8 vCPUs (AMD EPYC).", "RPBE relaxation of a clean slab (9 atoms): 18 s on 16 vCPUs (AMD EPYC).", "RPBE relaxation of whole layers, with the search for lower states, in the DFT code, 4 runs (10 to 12 atoms): 145 to 308 s each on 8 vCPUs (AMD EPYC).", "RPBE relaxation of whole layers from a shifted start, with no symmetry, in the DFT code, 4 runs (10 to 12 atoms): 127 to 254 s each on 8 vCPUs (AMD EPYC).", "r²SCAN+rVV10 single point of a clean slab, with the search for lower states, in the DFT code (9 atoms): 184 s on 16 vCPUs (AMD EPYC).", "r²SCAN+rVV10 states of a free atom in the DFT code (1 atoms): 363 s on 8 vCPUs (AMD EPYC).", "PBEsol single point of a clean slab, with the search for lower states, in the DFT code (9 atoms): 96 s on 16 vCPUs (AMD EPYC).", "PBEsol states of a free atom in the DFT code (1 atoms): 23 s on 8 vCPUs (AMD EPYC).", "rev-vdW-DF2 single point of a clean slab, with the search for lower states, in the DFT code (9 atoms): 69 s on 16 vCPUs (AMD EPYC).", "rev-vdW-DF2 states of a free atom in the DFT code (1 atoms): 43 s on 8 vCPUs (AMD EPYC).", "RPBE single point of a clean slab, with the search for lower states, in the DFT code (9 atoms): 121 s on 16 vCPUs (AMD EPYC).", "RPBE states of a free atom in the DFT code (1 atoms): 55 s on 8 vCPUs (AMD EPYC)."]}